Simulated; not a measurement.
{"formula": "SiTe2", "space_group": "P2_1/c", "property": "orbital make-up of the electronic states", "method": {"name": "r²SCAN+rVV10, with Löwdin's projections of the states", "program": "our DFT code", "known_error": "In our tests on 61 crystals, our DFT code and VASP agreed within 0.05 eV on a centre and 1 point on a share nine times in ten, but another choice of orbitals often changes a share by 10 to 60% of itself, and typically moves a centre by 0.1 eV, or by 0.3 for an early metal's d and 0.7 for a metal's p."}, "notes": ["Our DFT code projects the states on free atoms' orbitals, made orthogonal by Löwdin's method, and our own script averages over energy, so counts and shares are approximate.", "A shell's centre is the mean energy of the middle 80% of its filled states, over all its element's atoms, and its marks are the means around their 10% and 90% points. Its count includes its share of the bonds, so a formally empty shell has one too.", "Energies are from the valence-band top, and states are counted down to −17 eV. A shell may have gaps between its marks, so its centre is a mean and needn't be a level. Weight in a distant band can pull a mark far out, and the centre too.", "The shares of the highest filled and the lowest empty state are means over any states that are degenerate with them. Those within 0.3 eV can differ, since a flatter band nearby can outweigh that state.", "The rest of the states lies in shells that aren't named, such as most elements' outer s, or in no orbital, as between the atoms.", "These states are calculated without spin–orbit coupling, which would split Te 5p.", "The remaining notes are on the crystal's structure and ground state.", "Without spin–orbit coupling, a narrow gap in r²SCAN+rVV10 of a compound of Sb, Te, Hg or Tl can be too wide as well as too narrow.", "With spin–orbit coupling a gap in r²SCAN+rVV10 is usually too narrow, so it needn't be nearer the real one than the gap without."], "structure": {"cell": {"a": 6.697, "b": 9.222, "c": 6.615, "beta": 98.33}, "sites": [["Si", "4e", 0.1218, 0.1346, 0.1179], ["Te", "4e", 0.2521, 0.6063, 0.5048], ["Te", "4e", 0.2538, 0.132, 0.4941]], "relaxed_in": "r²SCAN+rVV10", "starting_structure": "a guess, made by putting other elements into another crystal's structure, and relaxing or resizing it with learned potentials"}, "values": {"filled_shells": {"Si 3p": {"electrons_per_atom": 2.5, "centre_eV": null, "lower_mark_eV": null, "upper_mark_eV": -2.0}, "Te 5s": {"electrons_per_atom": 1.8, "centre_eV": -10.71, "lower_mark_eV": -12.7, "upper_mark_eV": -5.1}, "Te 5p": {"electrons_per_atom": 4.2, "centre_eV": -2.32, "lower_mark_eV": -5.7, "upper_mark_eV": -0.5}}, "shares_within_0.3_eV_of_the_valence_band_top_percent": {"Te 5p": 95, "Si 3p": 2, "Te 5s": 1, "the rest": 3}, "shares_within_0.3_eV_of_the_conduction_band_bottom_percent": {"Te 5p": 54, "Si 3p": 9, "Te 5s": 3, "the rest": 34}, "shares_of_the_highest_filled_state_percent": {"Te 5p": 96, "Si 3p": 1, "the rest": 4}, "shares_of_the_lowest_empty_state_percent": {"Te 5p": 53, "Si 3p": 9, "Te 5s": 3, "the rest": 35}}, "ground_state": {"method": "r²SCAN+rVV10", "program": "our DFT code", "energy_above_hull_meV_per_atom": 7, "magnetic_order": "none"}, "notes_on_the_results": {"notes": ["Part of Si 3p lies far down, among the s bands, which pull its lower mark down to −11.3 eV, and can pull its centre too, which comes out at −4.85 eV, so neither is given as a value.", "The remaining notes are on the crystal's structure and ground state.", "The crystal lies 7 meV per atom above another structure of this formula, one built by analogy with a form of SiS₂, in space group P2_1/c too, whose strongest bonds, judged by their lengths, form a three-dimensional network."]}, "run_times": {"this_property": ["Our DFT code, r²SCAN+rVV10 single point with density of states (12 atoms, 48 k-points, 486-point k-mesh for the density of states): 42 s on 16 vCPUs (AMD EPYC)."]}}